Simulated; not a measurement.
{"series": "Ordered monolayers: R–PO(OH)₂ → RPO₃H* + ½ H₂; bare Ni(111); 4.81 molecules per nm²", "what_changes": "the tail", "about": "These values are gathered from the members' own records, and the series may have further members that aren't given here. A pair of members is compared in the methods that have both. The methods disagree on it if two put it in opposite orders, each by more than any stated margin, and it's otherwise too close to tell if one is within that margin. Signs are counted likewise. A percentage is null where the mean size is within the margin. Agreement between methods doesn't show that they're right.", "quantities": [{"quantity": "the energy of the equation, per molecule, in eV", "methods_and_checks": ["Plane-wave PAW DFT in VASP 6.6.1, at 0 K with no vibrations. rev-vdW-DF2 relaxed the structures, and r²SCAN+rVV10, optB88-vdW and BEEF-vdW are single points on those. These calculations missed our marks against measured monolayers, as their changes of work function are off by 69 to 87%, mostly too negative, and their energies are unchecked. A second, harder search of 55 random layers found a packing over 0.1 eV lower for 3 of them, by up to 0.3 eV (16%). It moved their changes of work function, which depend strongly on the packing, by about 0.14 eV (12%) on average, and by up to 1.6 eV."], "members": [{"member": "R = ethyl", "rev-vdW-DF2": -1.58, "r²SCAN+rVV10": -1.99, "optB88-vdW": -1.79, "BEEF-vdW": -1.09}, {"member": "R = phenyl", "rev-vdW-DF2": -1.69, "r²SCAN+rVV10": -2.16, "optB88-vdW": -1.98, "BEEF-vdW": -0.97}, {"member": "R = benzyl", "rev-vdW-DF2": -1.74, "r²SCAN+rVV10": -2.17, "optB88-vdW": -2.06, "BEEF-vdW": -1.1}, {"member": "R = octyl", "rev-vdW-DF2": -2.08, "r²SCAN+rVV10": -2.46, "optB88-vdW": -2.49, "BEEF-vdW": -1.59}, {"member": "R = 11-aminoundecyl", "rev-vdW-DF2": -2.43, "r²SCAN+rVV10": -2.81, "optB88-vdW": -2.95, "BEEF-vdW": -1.9}, {"member": "R = 11-hydroxyundecyl", "rev-vdW-DF2": -2.42, "r²SCAN+rVV10": -2.81, "optB88-vdW": -2.93, "BEEF-vdW": -1.89}, {"member": "R = undec-10-enyl", "rev-vdW-DF2": -2.28, "r²SCAN+rVV10": -2.68, "optB88-vdW": -2.77, "BEEF-vdW": -1.77}, {"member": "R = undecyl", "rev-vdW-DF2": -2.33, "r²SCAN+rVV10": -2.72, "optB88-vdW": -2.83, "BEEF-vdW": -1.79}, {"member": "R = 12,12,12-trifluorododecyl", "rev-vdW-DF2": -2.32, "r²SCAN+rVV10": -2.74, "optB88-vdW": -2.89, "BEEF-vdW": -1.78}, {"member": "R = biphenyl-4-yl", "rev-vdW-DF2": -2.05, "r²SCAN+rVV10": -2.51, "optB88-vdW": -2.48, "BEEF-vdW": -1.1}, {"member": "R = dodecyl", "rev-vdW-DF2": -2.4, "r²SCAN+rVV10": -2.79, "optB88-vdW": -2.93, "BEEF-vdW": -1.88}, {"member": "R = octadecyl", "rev-vdW-DF2": -2.85, "r²SCAN+rVV10": -3.26, "optB88-vdW": -3.61, "BEEF-vdW": -2.08}], "agreement": {"margin": 0.1, "all methods": {"on_each_member's_sign": {"agree": 12, "disagree": 0}, "on_each_pair's_order": {"agree": 48, "disagree": 1, "too_close_to_tell": 17}}, "r²SCAN+rVV10 against rev-vdW-DF2": {"on_each_member's_sign": {"agree": 12, "disagree": 0}, "on_each_pair's_order": {"agree": 52, "disagree": 0, "too_close_to_tell": 14}, "mean_difference": -0.411, "mean_absolute_difference_as_percent_of_the_mean_size": 18.8, "mean_absolute_difference_in_changes_between_members_as_percent_of_their_mean_size": 7.9}, "optB88-vdW against rev-vdW-DF2": {"on_each_member's_sign": {"agree": 12, "disagree": 0}, "on_each_pair's_order": {"agree": 52, "disagree": 0, "too_close_to_tell": 14}, "mean_difference": -0.462, "mean_absolute_difference_as_percent_of_the_mean_size": 21.2, "mean_absolute_difference_in_changes_between_members_as_percent_of_their_mean_size": 38.8}, "BEEF-vdW against rev-vdW-DF2": {"on_each_member's_sign": {"agree": 12, "disagree": 0}, "on_each_pair's_order": {"agree": 49, "disagree": 1, "too_close_to_tell": 16}, "mean_difference": 0.602, "mean_absolute_difference_as_percent_of_the_mean_size": 27.6, "mean_absolute_difference_in_changes_between_members_as_percent_of_their_mean_size": 34.7}}}, {"quantity": "the change of work function, in eV", "methods_and_checks": ["Plane-wave PAW DFT in VASP 6.6.1, at 0 K with no vibrations. rev-vdW-DF2 relaxed the structures, and r²SCAN+rVV10, optB88-vdW and BEEF-vdW are single points on those. These calculations missed our marks against measured monolayers, as their changes of work function are off by 69 to 87%, mostly too negative, and their energies are unchecked. A second, harder search of 55 random layers found a packing over 0.1 eV lower for 3 of them, by up to 0.3 eV (16%). It moved their changes of work function, which depend strongly on the packing, by about 0.14 eV (12%) on average, and by up to 1.6 eV."], "members": [{"member": "R = ethyl", "rev-vdW-DF2": -1.29, "r²SCAN+rVV10": -1.19, "optB88-vdW": -1.24, "BEEF-vdW": -1.11}, {"member": "R = phenyl", "rev-vdW-DF2": -1.59, "r²SCAN+rVV10": -1.51, "optB88-vdW": -1.54, "BEEF-vdW": -1.39}, {"member": "R = benzyl", "rev-vdW-DF2": -1.08, "r²SCAN+rVV10": -0.97, "optB88-vdW": -1.02, "BEEF-vdW": -0.9}, {"member": "R = octyl", "rev-vdW-DF2": -1.26, "r²SCAN+rVV10": -1.16, "optB88-vdW": -1.21, "BEEF-vdW": -1.07}, {"member": "R = 11-aminoundecyl", "rev-vdW-DF2": -1.88, "r²SCAN+rVV10": -1.8, "optB88-vdW": -1.83, "BEEF-vdW": -1.67}, {"member": "R = 11-hydroxyundecyl", "rev-vdW-DF2": -0.7, "r²SCAN+rVV10": -0.6, "optB88-vdW": -0.63, "BEEF-vdW": -0.49}, {"member": "R = undec-10-enyl", "rev-vdW-DF2": -0.93, "r²SCAN+rVV10": -0.81, "optB88-vdW": -0.89, "BEEF-vdW": -0.74}, {"member": "R = undecyl", "rev-vdW-DF2": -1.32, "r²SCAN+rVV10": -1.21, "optB88-vdW": -1.28, "BEEF-vdW": -1.13}, {"member": "R = 12,12,12-trifluorododecyl", "rev-vdW-DF2": 0.69, "r²SCAN+rVV10": 0.81, "optB88-vdW": 0.74, "BEEF-vdW": 0.9}, {"member": "R = biphenyl-4-yl", "rev-vdW-DF2": -1.62, "r²SCAN+rVV10": -1.53, "optB88-vdW": -1.56, "BEEF-vdW": -1.42}, {"member": "R = dodecyl", "rev-vdW-DF2": -1.3, "r²SCAN+rVV10": -1.18, "optB88-vdW": -1.25, "BEEF-vdW": -1.11}, {"member": "R = octadecyl", "rev-vdW-DF2": -1.39, "r²SCAN+rVV10": -1.29, "optB88-vdW": -1.35, "BEEF-vdW": -1.2}], "agreement": {"margin": 0.3, "all methods": {"on_each_member's_sign": {"agree": 12, "disagree": 0}, "on_each_pair's_order": {"agree": 40, "disagree": 0, "too_close_to_tell": 26}}, "r²SCAN+rVV10 against rev-vdW-DF2": {"on_each_member's_sign": {"agree": 12, "disagree": 0}, "on_each_pair's_order": {"agree": 41, "disagree": 0, "too_close_to_tell": 25}, "mean_difference": 0.103, "mean_absolute_difference_as_percent_of_the_mean_size": 8.2, "mean_absolute_difference_in_changes_between_members_as_percent_of_their_mean_size": 2.5}, "optB88-vdW against rev-vdW-DF2": {"on_each_member's_sign": {"agree": 12, "disagree": 0}, "on_each_pair's_order": {"agree": 41, "disagree": 0, "too_close_to_tell": 25}, "mean_difference": 0.0508, "mean_absolute_difference_as_percent_of_the_mean_size": 4.1, "mean_absolute_difference_in_changes_between_members_as_percent_of_their_mean_size": 1.5}, "BEEF-vdW against rev-vdW-DF2": {"on_each_member's_sign": {"agree": 12, "disagree": 0}, "on_each_pair's_order": {"agree": 40, "disagree": 0, "too_close_to_tell": 26}, "mean_difference": 0.195, "mean_absolute_difference_as_percent_of_the_mean_size": 15.5, "mean_absolute_difference_in_changes_between_members_as_percent_of_their_mean_size": 1.9}}}]}